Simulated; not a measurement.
{"material": "P2₁/m NbSe₃(001) on C2/c LuNbO₄(010)", "family": "metals on semiconductors and insulators", "design": {"substrate": "LuNbO4", "film": "NbSe3", "fit": 1}, "method": "One abrupt interface between two stoichiometric slabs in vacuum, at 0 K, with the film strained to the substrate. Indices are on the axes of each space group's standard setting. Each crystal was relaxed beforehand in r²SCAN+rVV10 in VASP. The learned potential PET-MAD ranked its faces and endings, and with D3 chose the arrangement, and but for magnetic metals and some other magnets set the film's thinning and inner displacements and each slab's far face, which DFT holds as they are. r²SCAN+rVV10 in our DFT code (PAW, 480 eV, dipole correction) relaxed up to 6 Å on each side of the interface, and the same atoms of each slab alone, for up to three pairs of endings. The values are those of the pair whose joined cell has the lowest energy in that DFT, once their unlike far faces are allowed for. The joined cells have the same atoms, and what one far face costs more than another is taken from single points of the same method, on slabs as wide as one repeat of the ending, which have those far faces, as the potential relaxed them, under the same top. Band edges are those of the unstrained bulk crystals in HSE06, plus any spin–orbit shift, lined up by the atoms' potentials in each slab's middle, and followed to the interface along any field there. The spin–orbit shifts of LuNbO₄ are from r²SCAN in VASP.", "check_against_measurements": {"summary": "The barriers were compared with published measurements on 249 pairs, whatever face was measured and with a pair's two barriers related by its measured gap, and were 0.45 eV off for electrons and 0.53 for holes (root mean square), with the largest misses on wide gaps. Their differences between two substrates under one metal beat predicting none, though for electrons only narrowly without the gaps of over 5 eV, but those between two metals on one substrate didn't: they were 0.44 eV off against 0.38, though 70% of those measured at 0.2 eV or more had the right sign. The works were compared with those of 62 pairs, mostly from liquid drops on ceramics or glass and then raised by 28% (the median by which the solid metals' calculated surface energies exceed their liquids' measured surface tensions), and were 0.76 J/m² too high on average, most of all on nitrides, SiC and diamond, and their differences were worse than predicting none (1.04 against 0.54 J/m²). The dipole is unchecked. Where two metals' barriers were calculated to differ by 0.65 eV or more, the measured difference was typically a third of that, so a ranking of metals is the calculation's, and may not hold in real contacts. The 25 electron barriers that were calculated at 0.6 eV or less, with 1.5 eV or more for holes, were 0.5 eV too low on average. About a fifth of the library was added after this comparison: most of its magnets, ordered alloys and semimetals, every crystal of over 24 atoms, and those with Pr, Nd or a noble gas. Eleven electron barriers with those metals, seven of them Cr's, were then 0.77 eV off, or 0.43 without Cr on BN, which was 2.2 eV too low. Three more were stopped unfinished.", "properties": {"electron barrier": {"bar": "missed, with an error in a change of substrate of 0.63 eV, against a bar of 0.40 and 1.31 for predicting no change", "least_change_taken_as_resolved": "0.65 eV"}, "hole barrier": {"bar": "missed, with an error in a change of substrate of 0.80 eV, against a bar of 0.40 and 1.71 for predicting no change", "least_change_taken_as_resolved": "0.8 eV"}}, "failed": {"a barrier's change between two metals on one substrate": "an error of 0.44 eV, against a bar of 0.40 and 0.38 for predicting no change", "work of separation": "an error in a change of 1.04 J/m², against a bar of 0.45 and 0.54 for predicting no change"}}, "known_limit": "Against measurements of liquid metals on crystals with a gap, this method's works of separation did worse than predicting no change. They are those of ideal, clean faces, and can be many times the measured ones, above all on diamond, SiC and nitrides. Where our DFT code holds a lanthanide's 4f shell in the core, it uses pslibrary's PAW files with an added f projector. That projector was set by agreement with VASP, so a repeat in VASP isn't wholly independent. Our DFT code often warns that a k-mesh, which is shifted off Γ, lacks the crystal's symmetry. For 107 bulk crystals with that warning, the HSE06 gaps were within 0.1 eV of VASP's. Its effect on the slabs is untested.", "warnings": ["The 4f electrons of Lu are held in the core, as for a trivalent atom, by pslibrary's PAW files with an added f projector that was set by agreement with VASP.", "Nothing tests how far the two crystals would react in time, or whether this interface could be grown. Other faces, endings or oxygen contents can give very different values."], "caution": "Some of these results are doubtful; see the notes after them.", "substrate": {"formula": "LuNbO4", "space_group": "C2/c", "lattice_lengths_A": null, "face": "(010)", "cells_in_the_ending": 1, "outer_planes_before_relaxing": "O₂, LuNb at 1.0 Å, O₂ at 1.9 Å, O₂ at 2.6 Å", "on_the_relaxed_bare_face": "each element's outermost atom lies at a depth of 0.0 Å for O, 1.0 Å for Lu and 1.0 Å for Nb", "hse06_gap_eV": 5.19, "r2scan_rvv10_gap_without_spin_orbit_coupling_eV": 4.1, "spin_orbit_coupling_included": true, "bare_ionisation_energy_eV": 8.67, "bare_electron_affinity_eV": 3.47}, "film": {"formula": "NbSe3", "space_group": "P2_1/m", "lattice_lengths_A": [10.082, 3.496, 15.575], "face": "(001)", "cells_in_the_ending": 1, "outer_planes_before_relaxing": "Se, Se₂ at 0.5 Å, Nb at 1.0 Å, Nb at 2.3 Å", "on_the_relaxed_bare_face": "each element's outermost atom lies at a depth of 0.0 Å for Se and 1.4 Å for Nb", "note": "The lattice lengths are the unstrained crystal's, and the bare levels the strained film's.", "bare_work_function_eV": 5.34}, "fit": null, "values": {"electron_barrier_eV": 2.0, "hole_barrier_eV": 3.19, "work_of_separation_J_per_m2": 0.26, "shortest_distance_across_A": 2.79, "interface_dipole_eV": -0.13}, "standard_errors": {}, "definitions": {"electron_barrier_eV": "The substrate's conduction edge less the Fermi level.", "hole_barrier_eV": "The Fermi level less the substrate's valence edge.", "work_of_separation_J_per_m2": "The energy to part the interface into two relaxed slabs, with the film still strained.", "shortest_distance_across_A": "The shortest distance between an atom of the substrate and one of the film.", "interface_dipole_eV": "How far joining raises the film's levels against the substrate's, from where a common vacuum level puts them."}, "search": ["the learned potential PET-MAD, with D3's dispersion, relaxed 32 placings of 2 pairs of endings, and has a work of separation of 0.31 J/m² for this one", "LuNbO₄ ends, before relaxing and in one cell of its face, in O₂, LuNb at 1.0 Å, O₂ at 1.9 Å, O₂ at 2.6 Å", "NbSe₃ ends, before relaxing and in one cell of its face, in Se, Se₂ at 0.5 Å, Nb at 1.0 Å, Nb at 2.3 Å"], "other_endings": ["in the same DFT with NbSe₃ ending in Se₃, Nb at 0.8 Å, Nb at 2.0 Å, Se₃ at 2.6 Å, which ranks 0.16 J/m² behind: electron barrier 1.60 eV, hole barrier 3.60 eV, dipole −0.41 eV and work of separation 0.32 J/m², with a bare work function of 4.66 eV for NbSe₃ and Se–O nearest across (its joined cell's furthest atom, of Se, moved 1.47 Å; less sure, for a rearranged joined cell and a rearranged bare slab)"], "bonding": "shortest distance across 2.79 Å (Se–O, the film's atom first); contacts within 1.17 times their covalent radii and 0.7 Å of both atoms' shortest: Se–Lu 1.0 per nm² at 3.39 Å", "structure": {"cell_A": [[10.038, 0.0, 0.0], [0.692, 10.301, 0.0], [0.0, 0.0, 50.4]], "symbols": "O O Lu Nb O O O O Nb Lu O O O O Lu Nb O O O O Nb Lu O O O O Lu Nb O O O O Nb Lu O O O O Lu Nb O O O O Nb Lu O O O O Lu Nb O O O O Nb Lu O O O O Lu Nb O O O O Nb Lu O O O O Lu Nb O O O O Nb Lu O O O O Lu Nb O O O O Nb Lu O O O O Lu Nb O O O O Nb Lu O O O O Lu Nb O O O O Nb Lu O O O O Lu Nb O O O O Nb Lu O O O O Lu Nb O O O O Nb Lu O O O O Lu Nb O O O O Nb Lu O O O O Lu Nb O O O O Nb Lu O O O O Lu Nb O O O O Nb Lu O O O O Lu Nb O O O O Nb Lu O O Se Se Se Nb Nb Se Se Se Se Se Se Nb Nb Se Se Se Se Se Se Nb Nb Se Se Se Se Se Se Nb Nb Se Se Se Se Se Se Nb Nb Se Se Se Se Se Se Nb Nb Se Se Se Se Se Se Nb Nb Se Se Se Se Se Se Nb Nb Se Se Se Se Se Se Nb Nb Se Se Se", "substrate_atoms": 192, "positions_from_the_learned_potential_A": [[10.17, 4.06, 7.09], [2.73, 1.11, 7.09], [1.42, 2.58, 8.09], [3.76, 0.01, 8.12], [2.89, 3.91, 8.96], [4.99, 1.25, 8.96], [2.43, 1.31, 9.76], [0.43, 3.85, 9.76], [1.26, 0.0, 10.54], [3.94, 2.58, 10.77], [5.07, 0.86, 11.65], [2.81, 4.29, 11.65], [2.64, 1.71, 12.5], [5.24, 3.44, 12.5], [3.76, -0.0, 13.41], [1.43, 2.58, 13.6], [0.28, 1.28, 14.44], [2.57, 3.87, 14.44], [5.08, 3.87, 15.12], [2.79, 1.28, 15.12], [3.94, 2.58, 15.96], [1.25, -0.0, 16.15], [2.73, 3.44, 17.06], [0.13, 1.71, 17.06], [0.3, 4.28, 17.85], [2.55, 0.87, 17.85], [1.43, 2.58, 18.76], [3.76, -0.0, 18.96], [2.96, 3.86, 19.79], [4.91, 1.29, 19.79], [2.4, 1.29, 20.48], [0.45, 3.86, 20.48], [1.25, 0.0, 21.31], [3.94, 2.58, 21.51], [5.06, 0.87, 22.42], [2.81, 4.28, 22.42], [2.64, 1.71, 23.27], [5.24, 3.44, 23.28], [4.12, 5.16, 24.13], [1.43, 2.59, 24.37], [0.25, 1.29, 25.15], [2.62, 3.87, 25.17], [5.16, 3.84, 25.98], [2.72, 1.33, 25.97], [3.94, 2.58, 26.79], [1.24, 0.01, 26.81], [2.9, 3.66, 27.84], [10.05, 1.5, 27.83], [10.51, 9.21, 7.09], [3.07, 6.26, 7.09], [1.77, 7.73, 8.09], [4.11, 5.16, 8.12], [3.24, 9.06, 8.96], [5.33, 6.4, 8.96], [2.77, 6.46, 9.76], [0.78, 9.0, 9.76], [1.6, 5.15, 10.54], [4.28, 7.73, 10.77], [5.41, 6.01, 11.65], [3.16, 9.44, 11.65], [2.99, 6.86, 12.5], [5.58, 8.59, 12.5], [4.11, 5.15, 13.41], [1.77, 7.73, 13.6], [0.63, 6.43, 14.44], [2.92, 9.02, 14.44], [5.43, 9.02, 15.12], [3.14, 6.43, 15.12], [4.28, 7.73, 15.96], [1.6, 5.15, 16.15], [3.07, 8.59, 17.06], [0.48, 6.86, 17.06], [0.65, 9.43, 17.85], [2.9, 6.02, 17.85], [1.77, 7.73, 18.76], [4.11, 5.15, 18.96], [3.31, 9.01, 19.79], [5.26, 6.44, 19.79], [2.75, 6.44, 20.48], [0.8, 9.01, 20.48], [1.6, 5.15, 21.31], [4.28, 7.73, 21.51], [5.41, 6.02, 22.42], [3.16, 9.43, 22.42], [2.98, 6.86, 23.25], [5.59, 8.6, 23.25], [3.78, 0.01, 24.13], [1.76, 7.72, 24.35], [0.57, 6.44, 25.16], [2.96, 9.02, 25.14], [5.49, 9.01, 25.92], [3.03, 6.48, 25.91], [4.22, 7.79, 26.72], [1.61, 5.15, 26.82], [3.18, 8.83, 27.82], [10.4, 6.64, 27.83], [5.15, 4.06, 7.09], [7.75, 1.11, 7.09], [6.44, 2.58, 8.09], [8.78, 0.01, 8.12], [7.91, 3.91, 8.96], [10.01, 1.25, 8.96], [7.44, 1.31, 9.76], [5.45, 3.85, 9.76], [6.27, 0.0, 10.54], [8.96, 2.58, 10.77], [10.08, 0.86, 11.65], [7.83, 4.29, 11.65], [7.66, 1.71, 12.5], [10.25, 3.44, 12.5], [8.78, -0.0, 13.41], [6.45, 2.58, 13.6], [5.3, 1.28, 14.44], [7.59, 3.87, 14.44], [10.1, 3.87, 15.12], [7.81, 1.28, 15.12], [8.96, 2.58, 15.96], [6.27, -0.0, 16.15], [7.74, 3.44, 17.06], [5.15, 1.71, 17.06], [5.32, 4.28, 17.85], [7.57, 0.87, 17.85], [6.45, 2.58, 18.76], [8.78, -0.0, 18.96], [7.98, 3.86, 19.79], [9.93, 1.29, 19.79], [7.42, 1.29, 20.48], [5.47, 3.86, 20.48], [6.27, 0.0, 21.31], [8.96, 2.58, 21.51], [10.08, 0.87, 22.42], [7.83, 4.28, 22.42], [7.65, 1.71, 23.28], [10.26, 3.45, 23.26], [9.12, 5.14, 24.14], [6.45, 2.58, 24.39], [5.27, 1.3, 25.2], [7.62, 3.87, 25.18], [10.19, 3.83, 25.94], [7.74, 1.3, 25.97], [8.98, 2.56, 26.77], [6.98, 10.27, 26.86], [7.95, 3.63, 27.82], [5.0, 1.51, 27.87], [5.5, 9.21, 7.09], [8.09, 6.26, 7.09], [6.79, 7.73, 8.09], [9.13, 5.16, 8.12], [8.25, 9.06, 8.96], [10.35, 6.4, 8.96], [7.79, 6.46, 9.76], [5.8, 9.0, 9.76], [6.62, 5.15, 10.54], [9.3, 7.73, 10.77], [10.43, 6.01, 11.65], [8.17, 9.44, 11.65], [8.0, 6.86, 12.5], [10.6, 8.59, 12.5], [9.13, 5.15, 13.41], [6.79, 7.73, 13.6], [5.65, 6.43, 14.44], [7.94, 9.02, 14.44], [10.45, 9.02, 15.12], [8.16, 6.43, 15.12], [9.3, 7.73, 15.96], [6.62, 5.15, 16.15], [8.09, 8.59, 17.06], [5.49, 6.86, 17.06], [5.67, 9.43, 17.85], [7.92, 6.02, 17.85], [6.79, 7.73, 18.76], [9.13, 5.15, 18.96], [8.33, 9.01, 19.79], [10.28, 6.44, 19.79], [7.77, 6.44, 20.48], [5.82, 9.01, 20.48], [6.62, 5.15, 21.31], [9.3, 7.73, 21.51], [10.43, 6.02, 22.42], [8.18, 9.43, 22.42], [8.01, 6.86, 23.27], [10.6, 8.59, 23.24], [9.47, 10.3, 24.13], [6.79, 7.72, 24.37], [5.63, 6.42, 25.13], [7.96, 9.02, 25.16], [10.55, 8.97, 25.9], [8.08, 6.46, 26.0], [9.35, 7.7, 26.75], [6.61, 5.15, 26.9], [8.39, 8.86, 27.78], [5.26, 6.7, 27.72], [2.41, 3.17, 43.31], [5.22, 1.33, 43.02], [9.01, 3.37, 43.08], [0.63, 1.55, 42.26], [4.3, 3.12, 41.29], [6.14, 1.3, 40.88], [9.67, 3.34, 40.61], [2.46, 1.5, 40.38], [4.49, 3.13, 38.57], [0.89, 3.27, 38.12], [7.97, 1.62, 37.95], [2.67, 1.46, 37.5], [8.99, 3.27, 36.17], [3.65, 3.12, 35.73], [6.9, 1.63, 35.73], [0.67, 1.46, 35.41], [8.92, 3.29, 33.44], [2.59, 3.06, 33.03], [5.64, 1.71, 32.91], [0.54, 1.42, 32.63], [6.99, 3.5, 31.48], [1.55, 3.08, 30.86], [8.56, 1.52, 30.72], [5.2, 1.75, 30.56], [2.64, 6.61, 43.31], [5.45, 4.76, 43.02], [9.24, 6.8, 43.08], [0.86, 4.99, 42.26], [4.53, 6.55, 41.29], [6.37, 4.73, 40.88], [9.9, 6.77, 40.61], [2.7, 4.94, 40.38], [4.72, 6.56, 38.57], [1.12, 6.7, 38.12], [8.2, 5.05, 37.95], [2.9, 4.9, 37.5], [9.22, 6.7, 36.17], [3.88, 6.55, 35.73], [7.13, 5.07, 35.73], [0.9, 4.9, 35.41], [9.17, 6.71, 33.44], [2.94, 6.48, 33.02], [6.13, 5.16, 33.19], [0.82, 4.93, 32.62], [7.17, 6.82, 31.42], [1.93, 6.53, 30.85], [8.96, 5.01, 30.68], [5.81, 5.14, 29.96], [2.87, 10.04, 43.31], [5.68, 8.19, 43.02], [9.47, 10.23, 43.08], [1.09, 8.42, 42.26], [4.76, 9.99, 41.29], [6.6, 8.17, 40.88], [10.13, 10.2, 40.61], [2.93, 8.37, 40.38], [4.95, 9.99, 38.57], [1.35, 10.14, 38.12], [8.43, 8.49, 37.95], [3.14, 8.33, 37.5], [9.45, 10.14, 36.17], [4.11, 9.99, 35.73], [7.36, 8.5, 35.73], [1.13, 8.33, 35.41], [9.37, 10.12, 33.46], [3.13, 9.93, 33.01], [6.33, 8.52, 33.21], [1.07, 8.29, 32.64], [7.4, 10.06, 31.48], [2.04, 9.96, 30.85], [9.19, 8.36, 30.71], [6.05, 8.65, 29.94]], "relaxed_positions_A": [[10.17, 4.06, 7.09], [2.73, 1.11, 7.09], [1.42, 2.58, 8.09], [3.76, 0.01, 8.12], [2.89, 3.91, 8.96], [4.99, 1.25, 8.96], [2.43, 1.31, 9.76], [0.43, 3.85, 9.76], [1.26, 0.0, 10.54], [3.94, 2.58, 10.77], [5.07, 0.86, 11.65], [2.81, 4.29, 11.65], [2.64, 1.71, 12.5], [5.24, 3.44, 12.5], [3.76, 0.0, 13.41], [1.43, 2.58, 13.6], [0.28, 1.28, 14.44], [2.57, 3.87, 14.44], [5.08, 3.87, 15.12], [2.79, 1.28, 15.12], [3.94, 2.58, 15.96], [1.25, 0.0, 16.15], [2.73, 3.44, 17.06], [0.13, 1.71, 17.06], [0.3, 4.28, 17.85], [2.55, 0.87, 17.85], [1.43, 2.58, 18.76], [3.76, 0.0, 18.96], [2.96, 3.86, 19.79], [4.91, 1.29, 19.79], [2.4, 1.29, 20.48], [0.45, 3.86, 20.48], [1.25, 0.0, 21.31], [3.94, 2.58, 21.51], [5.06, 0.87, 22.42], [2.81, 4.28, 22.42], [2.64, 1.7, 23.21], [5.23, 3.45, 23.23], [4.12, 5.16, 24.12], [1.42, 2.57, 24.31], [0.24, 1.28, 25.1], [2.6, 3.88, 25.11], [5.14, 3.86, 25.92], [2.7, 1.32, 25.86], [3.89, 2.6, 26.7], [1.24, 0.01, 26.73], [2.85, 3.67, 27.77], [10.05, 1.5, 27.76], [10.51, 9.21, 7.09], [3.07, 6.26, 7.09], [1.77, 7.73, 8.09], [4.11, 5.16, 8.12], [3.24, 9.06, 8.96], [5.33, 6.4, 8.96], [2.77, 6.46, 9.76], [0.78, 9.0, 9.76], [1.6, 5.15, 10.54], [4.28, 7.73, 10.77], [5.41, 6.01, 11.65], [3.16, 9.44, 11.65], [2.99, 6.86, 12.5], [5.58, 8.59, 12.5], [4.11, 5.15, 13.41], [1.77, 7.73, 13.6], [0.63, 6.43, 14.44], [2.92, 9.02, 14.44], [5.43, 9.02, 15.12], [3.14, 6.43, 15.12], [4.28, 7.73, 15.96], [1.6, 5.15, 16.15], [3.07, 8.59, 17.06], [0.48, 6.86, 17.06], [0.65, 9.43, 17.85], [2.9, 6.02, 17.85], [1.77, 7.73, 18.76], [4.11, 5.15, 18.96], [3.31, 9.01, 19.79], [5.26, 6.44, 19.79], [2.75, 6.44, 20.48], [0.8, 9.01, 20.48], [1.6, 5.15, 21.31], [4.28, 7.73, 21.51], [5.41, 6.02, 22.42], [3.16, 9.43, 22.42], [2.99, 6.85, 23.22], [5.57, 8.6, 23.22], [3.77, 0.0, 24.11], [1.76, 7.72, 24.31], [0.59, 6.43, 25.11], [2.94, 9.03, 25.1], [5.47, 9.02, 25.88], [3.05, 6.47, 25.88], [4.23, 7.78, 26.71], [1.59, 5.16, 26.75], [3.17, 8.84, 27.76], [10.39, 6.65, 27.77], [5.15, 4.06, 7.09], [7.75, 1.11, 7.09], [6.44, 2.58, 8.09], [8.78, 0.01, 8.12], [7.91, 3.91, 8.96], [10.01, 1.25, 8.96], [7.44, 1.31, 9.76], [5.45, 3.85, 9.76], [6.27, 0.0, 10.54], [8.96, 2.58, 10.77], [10.08, 0.86, 11.65], [7.83, 4.29, 11.65], [7.66, 1.71, 12.5], [10.25, 3.44, 12.5], [8.78, 0.0, 13.41], [6.45, 2.58, 13.6], [5.3, 1.28, 14.44], [7.59, 3.87, 14.44], [10.1, 3.87, 15.12], [7.81, 1.28, 15.12], [8.96, 2.58, 15.96], [6.27, 0.0, 16.15], [7.74, 3.44, 17.06], [5.15, 1.71, 17.06], [5.32, 4.28, 17.85], [7.57, 0.87, 17.85], [6.45, 2.58, 18.76], [8.78, 0.0, 18.96], [7.98, 3.86, 19.79], [9.93, 1.29, 19.79], [7.42, 1.29, 20.48], [5.47, 3.86, 20.48], [6.27, 0.0, 21.31], [8.96, 2.58, 21.51], [10.08, 0.87, 22.42], [7.83, 4.28, 22.42], [7.67, 1.71, 23.23], [10.24, 3.45, 23.22], [9.11, 5.14, 24.13], [6.45, 2.58, 24.32], [5.29, 1.27, 25.09], [7.6, 3.88, 25.14], [10.17, 3.85, 25.9], [7.74, 1.29, 25.92], [8.96, 2.57, 26.73], [6.95, 10.29, 26.76], [7.92, 3.64, 27.77], [4.9, 1.44, 27.68], [5.5, 9.21, 7.09], [8.09, 6.26, 7.09], [6.79, 7.73, 8.09], [9.13, 5.16, 8.12], [8.25, 9.06, 8.96], [10.35, 6.4, 8.96], [7.79, 6.46, 9.76], [5.8, 9.0, 9.76], [6.62, 5.15, 10.54], [9.3, 7.73, 10.77], [10.43, 6.01, 11.65], [8.17, 9.44, 11.65], [8.0, 6.86, 12.5], [10.6, 8.59, 12.5], [9.13, 5.15, 13.41], [6.79, 7.73, 13.6], [5.65, 6.43, 14.44], [7.94, 9.02, 14.44], [10.45, 9.02, 15.12], [8.16, 6.43, 15.12], [9.3, 7.73, 15.96], [6.62, 5.15, 16.15], [8.09, 8.59, 17.06], [5.49, 6.86, 17.06], [5.67, 9.43, 17.85], [7.92, 6.02, 17.85], [6.79, 7.73, 18.76], [9.13, 5.15, 18.96], [8.33, 9.01, 19.79], [10.28, 6.44, 19.79], [7.77, 6.44, 20.48], [5.82, 9.01, 20.48], [6.62, 5.15, 21.31], [9.3, 7.73, 21.51], [10.43, 6.02, 22.42], [8.18, 9.43, 22.42], [8.01, 6.85, 23.24], [10.59, 8.6, 23.21], [9.46, 10.29, 24.12], [6.78, 7.72, 24.32], [5.64, 6.41, 25.11], [7.94, 9.02, 25.12], [10.51, 8.99, 25.87], [8.08, 6.45, 25.95], [9.32, 7.72, 26.73], [6.6, 5.15, 26.83], [8.3, 8.85, 27.74], [5.29, 6.7, 27.7], [2.49, 3.16, 43.38], [5.3, 1.31, 43.09], [9.09, 3.35, 43.15], [0.71, 1.53, 42.33], [4.38, 3.1, 41.37], [6.22, 1.28, 40.95], [9.75, 3.32, 40.68], [2.54, 1.48, 40.45], [4.57, 3.11, 38.64], [0.97, 3.25, 38.2], [8.05, 1.6, 38.02], [2.75, 1.44, 37.57], [9.07, 3.25, 36.24], [3.73, 3.1, 35.8], [6.98, 1.62, 35.8], [0.75, 1.44, 35.48], [9.01, 3.26, 33.53], [2.74, 3.02, 33.05], [5.98, 1.68, 33.37], [0.65, 1.42, 32.69], [7.01, 3.34, 31.59], [1.66, 3.07, 30.9], [8.72, 1.51, 30.79], [5.44, 1.73, 30.4], [2.72, 6.59, 43.38], [5.53, 4.74, 43.09], [9.32, 6.78, 43.15], [0.94, 4.97, 42.33], [4.61, 6.53, 41.37], [6.45, 4.71, 40.95], [9.98, 6.75, 40.68], [2.77, 4.92, 40.45], [4.8, 6.54, 38.64], [1.2, 6.68, 38.2], [8.28, 5.03, 38.02], [2.98, 4.88, 37.57], [9.3, 6.68, 36.24], [3.96, 6.53, 35.8], [7.21, 5.05, 35.8], [0.98, 4.88, 35.48], [9.23, 6.68, 33.51], [2.98, 6.46, 33.04], [6.22, 5.11, 33.29], [0.89, 4.86, 32.68], [7.24, 6.78, 31.52], [1.9, 6.51, 30.89], [8.98, 4.95, 30.75], [5.82, 5.12, 30.14], [2.95, 10.02, 43.38], [5.76, 8.17, 43.09], [9.55, 10.21, 43.15], [1.17, 8.4, 42.33], [4.84, 9.97, 41.37], [6.68, 8.15, 40.95], [10.21, 10.18, 40.68], [3.0, 8.35, 40.45], [5.03, 9.97, 38.64], [1.43, 10.12, 38.2], [8.51, 8.47, 38.02], [3.21, 8.31, 37.57], [9.53, 10.12, 36.24], [4.19, 9.97, 35.8], [7.44, 8.48, 35.8], [1.21, 8.31, 35.48], [9.47, 10.11, 33.53], [3.21, 9.9, 33.07], [6.44, 8.52, 33.32], [1.12, 8.29, 32.68], [7.45, 10.22, 31.61], [2.13, 9.94, 30.91], [9.2, 8.39, 30.78], [6.01, 8.62, 30.2]], "largest_force_eV_per_A": 0.077}, "notes_on_the_results": {"warnings": ["The comparison with measurements ranked the pairs of endings by their works of separation less the learned potential's costs of cutting their faces, and wasn't repeated with this ranking."], "why_null": "Values of lattice_lengths_A and fit that aren't known to be sound are left out."}, "run_times": ["structure search with the learned potential PET-MAD and D3 (264 atoms): 731 s on 16 vCPUs (AMD EPYC).", "r²SCAN+rVV10 potentials and edges of a bulk crystal in our DFT code (12 atoms): 8 s on 16 vCPUs (AMD EPYC).", "HSE06 band edges of a bulk crystal in our DFT code (12 atoms): 42 s on 16 vCPUs (AMD EPYC).", "r²SCAN+rVV10 relaxation of a slab in our DFT code, 6 runs (192 to 264 atoms): 2,105 to 12,898 s each on 16 vCPUs (Intel Xeon).", "r²SCAN+rVV10 single point of a slab in our DFT code, 2 runs (264 atoms): 2,782 to 4,065 s each on 60 vCPUs (AMD EPYC, Intel Xeon).", "r²SCAN+rVV10 single point of a slab in our DFT code (192 atoms): 2,880 s on 16 vCPUs (Intel Xeon).", "r²SCAN+rVV10 relaxation of a slab in our DFT code, 2 runs (72 atoms): 91 to 156 s each on 16 vCPUs (Intel Xeon).", "r²SCAN+rVV10 single point of a slab in our DFT code, 2 runs (72 atoms): 163 to 168 s each on 16 vCPUs (Intel Xeon).", "r²SCAN+rVV10 single points of two or three slabs that differ in their far faces, for the ranking, in our DFT code (24 to 48 atoms): 365 s on 16 vCPUs (Intel Xeon).", "HSE06 band edges of LuNbO₄, at listed points and over the zone, in our DFT code (12 atoms): 13 s on 16 vCPUs (Intel Xeon)."]}